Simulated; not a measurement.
{"subject": "Segregation of H as an interstitial, at charge +1, to the (-111) twin boundary of HfO2 (monoclinic)", "series": ["Guests as interstitials at the (-111) twin boundary of HfO2 (monoclinic), in which the guest or its charge changes", "H as an interstitial, at charge +1, at the grain boundaries of HfO2 (monoclinic), in which the boundary changes"], "method": "Plane-wave PAW r²SCAN, at a cutoff of 540 eV, with no spin–orbit coupling, zero-point energy or entropy. The periodic cell has 360 sites and one guest for every 1.32 nm² of the boundary, 11.9 Å from its images. Its size is fixed, and its second boundary is 17.0 Å away. The learned potential PET-MAD proposed forms at the boundary from 116 starts, and another from 250 more. r²SCAN relaxed 27 of those forms, mostly the likeliest to be lowest, and then 2 distortions of its lowest. The perfect crystal, in a cell of 240 sites, was searched likewise. Throughout, the perfect crystal included, the guest is an added atom. It may prefer another sort of site, which isn't compared here. A guest beside a vacancy wasn't tried, and a large one may lie lower there. Relaxations ran to 0.015 eV/Å, looser than the program's default, on 2 k-points with a Gaussian smearing of 0.01 eV. Each energy is a single point, with a search for lower electronic states, extrapolated to no smearing. The other cells' meshes are about as dense. The other methods are such single points on r²SCAN's lowest structures, scaled to their own volume of HfO2: HSE06 (510 eV, lengths × 1), DD-PBE0 (510 eV, lengths × 1.001) and PBEsol (510 eV, lengths × 0.9974). DD-PBE0 is the dielectric-dependent hybrid, with 22.0% of exact exchange, from r²SCAN's ε∞ of the crystal. The hybrids' search is the program's lighter one, without its test of stability. The cell's charge is fixed, on a uniform background. No energy or level is corrected for its images, whose effect only partly cancels between sites, and the boundary has no space charge of its own. Levels are one-electron energies, averaged over the k-points and counted from the perfect crystal's valence edge in the same method. Up to four near the gap are listed, if they lie in it or have a fifth of their weight near the guest. Neighbours are an element's atoms up to 1.25 times as far as its nearest. A segregation energy is a form's energy less that of the guest's lowest form in the perfect crystal, so a negative one means that the boundary binds it. For that, the perfect crystal's form was copied to places in the middle of a grain of the same cell and relaxed there, and their mean is the zero. The other methods take one copy, and are corrected by how far that lies from the mean in r²SCAN. Whether the guest would dissolve or precipitate isn't tested.", "known_errors": "In our tests on 5 cases in oxides, twice the area moved the lowest segregation energy by 0.07 eV on average (12% of the mean size, and at most 0.29 eV). Harder searches on other potentials found a form over 0.05 eV lower, in the bulk or at the boundary, in none of 12 random cases.", "lab_check": "Our segregation energies in oxides have no lab check, as we found no usable measurement.", "clean_boundary": {"method": "r²SCAN", "crystal": "monoclinic", "disorientation_deg": 105.09, "energy_J_m2": 0.937, "excess_volume_A": -0.03, "work_of_separation_J_m2": 1.58, "roomiest_hole_radius_A": 2.1, "roomiest_hole_radius_in_the_bulk_A": 2.03, "repeat_in_coincidence_cells": 1, "found_by": "A search of 1,698 trials on interatomic potentials, ranked by the learned PET-MAD, varied the grains' slide, the boundary's number of atoms and its repeat, at the crystal's composition. r²SCAN relaxed the lowest candidates, and this is the lowest of those that ended soundly, or the simplest that ties with it.", "electron's_potential_in_the_upper_grain_over_the_lower_eV": 0.12}, "gap_of_the_perfect_crystal_eV": {"r²SCAN": 4.59, "HSE06": 5.68, "DD-PBE0": 6.15, "PBEsol": 4.0}, "doubts": ["Some of these results are doubtful; see the notes after them."], "in_the_perfect_crystal": [{"form": "interstitial", "r²SCAN": {"nearest_site_of_the_clean_cell_A": 1.19, "guest_to_neighbours_A": {"O": [0.98]}, "guest_Voronoi_volume_A3": 8.5, "largest_move_of_the_host_A": 0.22, "guest_Bader_charge_e": 0.59, "levels": []}}, {"form": "interstitial", "r²SCAN": {"nearest_site_of_the_clean_cell_A": 1.18, "guest_to_neighbours_A": {"O": [0.97]}, "guest_Voronoi_volume_A3": 8.5, "largest_move_of_the_host_A": 0.21, "guest_Bader_charge_e": 0.59, "levels": [], "above_the_lowest_eV": 0.06}}], "in_a_grains_middle": [{"form": "interstitial", "r²SCAN": {"nearest_site_of_the_clean_cell_A": 1.18, "guest_to_neighbours_A": {"O": [0.98]}, "guest_Voronoi_volume_A3": 8.6, "largest_move_of_the_host_A": 0.54, "guest_Bader_charge_e": 0.59, "levels": [{"eV": 0.11, "filling": 1.0, "share_on_the_guest": 0.0, "share_within_3.2_A": 0.0}, {"eV": 0.16, "filling": 1.0, "share_on_the_guest": 0.0, "share_within_3.2_A": 0.0}], "copies_from_their_mean_eV": [-0.05, -0.05, 0.05, 0.05]}, "HSE06": {"levels": [{"eV": 0.15, "filling": 1.0, "share_on_the_guest": 0.0, "share_within_3.2_A": 0.0}]}}], "at_the_boundary": [{"form": "interstitial, 0.7 Å from the plane", "such_places_per_nm2": 2.28, "r²SCAN": {"nearest_site_of_the_clean_cell_A": 1.28, "guest_to_neighbours_A": {"O": [1.0]}, "guest_Voronoi_volume_A3": 7.7, "largest_move_of_the_host_A": 0.29, "guest_Bader_charge_e": 0.62, "levels": [{"eV": 0.13, "filling": 1.0, "share_on_the_guest": 0.0, "share_within_3.2_A": 0.0}, {"eV": 0.18, "filling": 1.0, "share_on_the_guest": 0.0, "share_within_3.2_A": 0.0}], "segregation_energy_eV": -0.87}, "HSE06": {"levels": [{"eV": 0.13, "filling": 1.0, "share_on_the_guest": 0.0, "share_within_3.2_A": 0.0}, {"eV": 0.18, "filling": 1.0, "share_on_the_guest": 0.0, "share_within_3.2_A": 0.0}]}}, {"form": "interstitial, 0.6 Å from the plane", "such_places_per_nm2": 2.28, "r²SCAN": {"nearest_site_of_the_clean_cell_A": 1.29, "guest_to_neighbours_A": {"O": [1.01]}, "guest_Voronoi_volume_A3": 7.6, "largest_move_of_the_host_A": 0.29, "guest_Bader_charge_e": 0.63, "levels": [{"eV": 0.13, "filling": 1.0, "share_on_the_guest": 0.0, "share_within_3.2_A": 0.0}, {"eV": 0.18, "filling": 1.0, "share_on_the_guest": 0.0, "share_within_3.2_A": 0.0}], "segregation_energy_eV": -0.8}}, {"form": "interstitial, 2.3 Å from the plane", "such_places_per_nm2": 2.28, "r²SCAN": {"nearest_site_of_the_clean_cell_A": 1.17, "guest_to_neighbours_A": {"O": [0.97]}, "guest_Voronoi_volume_A3": 8.4, "largest_move_of_the_host_A": 0.26, "guest_Bader_charge_e": 0.59, "levels": [{"eV": 0.11, "filling": 1.0, "share_on_the_guest": 0.0, "share_within_3.2_A": 0.0}, {"eV": 0.17, "filling": 1.0, "share_on_the_guest": 0.0, "share_within_3.2_A": 0.0}], "segregation_energy_eV": -0.43}}, {"form": "interstitial, 0.8 Å from the plane", "such_places_per_nm2": 2.28, "r²SCAN": {"nearest_site_of_the_clean_cell_A": 1.07, "guest_to_neighbours_A": {"O": [1.0]}, "guest_Voronoi_volume_A3": 7.7, "largest_move_of_the_host_A": 0.54, "guest_Bader_charge_e": 0.61, "levels": [{"eV": 0.16, "filling": 1.0, "share_on_the_guest": 0.0, "share_within_3.2_A": 0.0}], "segregation_energy_eV": -0.31}}, {"form": "interstitial, 3.6 Å from the plane", "such_places_per_nm2": 2.28, "r²SCAN": {"nearest_site_of_the_clean_cell_A": 1.14, "guest_to_neighbours_A": {"O": [0.98]}, "guest_Voronoi_volume_A3": 8.5, "largest_move_of_the_host_A": 0.62, "guest_Bader_charge_e": 0.6, "levels": [{"eV": 0.14, "filling": 1.0, "share_on_the_guest": 0.0, "share_within_3.2_A": 0.0}, {"eV": 0.19, "filling": 1.0, "share_on_the_guest": 0.0, "share_within_3.2_A": 0.0}], "segregation_energy_eV": -0.27}}, {"form": "interstitial, 0.8 Å from the plane", "such_places_per_nm2": 2.28, "r²SCAN": {"nearest_site_of_the_clean_cell_A": 1.25, "guest_to_neighbours_A": {"O": [0.99]}, "guest_Voronoi_volume_A3": 8.0, "largest_move_of_the_host_A": 0.27, "guest_Bader_charge_e": 0.6, "levels": [{"eV": 0.13, "filling": 1.0, "share_on_the_guest": 0.0, "share_within_3.2_A": 0.0}, {"eV": 0.18, "filling": 1.0, "share_on_the_guest": 0.0, "share_within_3.2_A": 0.0}], "segregation_energy_eV": -0.18}}], "lowest_form": {"segregation_energy_eV": {"r²SCAN": -0.87, "HSE06": -0.87, "DD-PBE0": -0.87, "PBEsol": -0.88}, "agreement": "The methods agree on the sign. In r²SCAN, HSE06, DD-PBE0 and PBEsol the boundary binds the guest. They span 0.01 eV, or 1% of the largest."}, "structure": {"about": "The lowest form at the boundary, relaxed in r²SCAN, in Å, from the guest outwards. The boundary is normal to z.", "cell": [[10.233, -6.527, 0.0], [9.952, 6.527, 0.0], [3.035, 1.275, 31.442]], "atoms": "H 0.00 0.00 0.00; O -0.03 0.95 -0.32; O -0.17 -1.58 0.45; O 0.96 -1.02 -1.91; O -2.07 0.67 0.97; O 0.81 0.63 2.27; Hf 1.26 1.01 -2.01; Hf -2.08 0.96 -1.23; O -2.10 -1.24 -0.92; O 2.55 -0.69 0.76; Hf -0.65 2.06 1.76; Hf 1.13 -1.57 2.00; Hf -2.17 -1.52 1.31; Hf -0.34 -2.60 -1.39; O -0.78 0.95 -2.80; O 1.15 2.91 1.08; O -0.92 -1.44 2.89; Hf 2.68 1.43 1.47; O 2.78 1.84 -0.71; O -1.77 3.07 -1.05; Hf 2.87 -1.92 -1.82; O 1.66 -3.38 -1.12; O 0.95 3.14 -2.22; O 3.16 0.12 -2.51; O 0.89 -3.62 1.82; O -1.99 -3.57 1.11; O -4.17 -0.70 0.73; O -0.91 1.74 3.82; O -2.62 2.90 1.91; O -3.58 0.12 -2.48; O -3.97 1.87 -0.71; O 1.42 1.21 -4.11; Hf -4.04 1.44 1.47; O 1.30 -1.36 4.13; O -0.07 -3.03 -3.43; Hf 1.08 0.83 4.41; O -2.27 -3.36 -2.23; O 3.03 -2.47 2.51; O 3.03 0.87 3.44; Hf -3.86 -1.92 -1.81; O -0.44 -4.67 -0.70; O 4.66 0.63 1.01; O -0.49 4.08 2.52; Hf -0.56 0.47 -4.81; O 4.62 -1.24 -0.91; O -1.85 -1.08 -4.47; Hf 4.73 0.97 -1.17; Hf -0.64 4.60 -1.78; Hf 4.57 -1.53 1.31; Hf 2.88 3.94 -1.38; O -3.71 -2.47 2.49; O -3.69 0.86 3.43; O 2.71 -2.21 -3.85; Hf 1.06 4.99 1.30; Hf -0.68 -2.09 4.85; Hf -0.53 -5.10 1.46; O 4.12 2.88 1.86; O 1.27 2.88 4.45; O 1.13 5.29 -0.93; Hf 2.95 -0.18 -4.68; O 0.96 -0.94 -5.37; Hf 2.89 -4.50 1.68; O -0.45 -0.07 5.60; Hf -2.43 0.81 5.07; Hf 1.22 3.42 -4.37; Hf -3.87 3.94 -1.37; O -2.50 1.36 -4.97; Hf -2.01 -3.12 -4.36; O -2.64 -1.23 5.03; O -0.79 4.31 -3.82; O 3.15 3.48 -3.44; Hf -2.40 4.97 1.97; Hf 1.48 -5.56 -1.18; O 4.89 3.13 -1.11; O -0.96 5.81 0.71; O -4.02 -2.21 -3.83; Hf -5.59 1.01 -1.90; O 4.45 -3.35 -2.24; Hf -3.80 -0.17 -4.65; Hf -0.69 3.77 4.67; O -3.56 3.47 -3.43; Hf 1.19 -3.13 -5.07; O -1.95 -3.65 4.45; O -0.33 2.50 -5.56; Hf 2.82 -2.78 4.66; Hf -5.62 -1.57 1.97; O -5.78 -1.04 -1.88; O 2.29 5.08 2.89; O -5.51 2.92 1.14; O -5.90 0.61 2.26; O 2.37 0.75 5.96; O 0.85 -3.53 5.37; Hf -2.31 3.39 -5.06; O 4.09 -1.23 5.04; O -0.19 -5.64 3.43; O 5.94 0.91 -2.80; O 5.80 -1.42 2.90; O 2.60 -4.80 3.81; Hf 6.12 2.03 1.67; O 4.23 1.36 -4.98; Hf -3.92 -2.78 4.65; Hf 4.31 0.81 5.05; O -2.66 3.00 5.37; O 4.89 -1.09 -4.49; O 6.63 1.22 -0.33; O 6.52 -1.74 0.48; O -0.74 -3.24 -5.95; O -5.33 1.21 -4.07; O -0.09 -6.42 -2.48; O -1.82 -5.31 -4.07; O -5.43 -1.37 4.12; O -6.84 1.22 -0.34; O -0.79 0.20 -6.99; Hf 2.55 4.43 4.84; Hf 4.73 -3.13 -4.37; O -6.94 -1.75 0.47; O 5.83 1.72 3.81; Hf -5.66 0.82 4.40; O 1.00 -5.16 -4.97; O 2.48 3.30 -5.95; O 0.59 5.31 5.04; O 4.07 2.99 5.37; O 3.14 -0.63 -6.64; O -0.47 3.26 6.63; O -4.36 0.75 5.96; O -0.90 -2.40 7.00; O -3.59 -0.62 -6.62; O 3.18 -4.03 -5.57; O -5.45 2.87 4.45; O -2.19 1.02 7.22; Hf 1.19 -0.71 -7.53; Hf 1.08 -5.71 5.06; O -3.55 -4.02 -5.56; O 1.28 -1.27 7.59; Hf -0.67 -0.38 7.79; Hf 6.18 0.48 -4.81; O 1.38 1.32 -7.63; O 1.43 -2.91 -7.21; O 7.56 0.63 2.26; O -5.78 -0.94 -5.37; O 7.69 -1.06 -1.86; O 3.03 -3.27 6.63; O -4.23 3.28 -5.95; Hf 6.05 -2.09 4.84; O -7.54 0.93 -2.80; Hf -0.56 2.22 -7.77; Hf -5.54 -3.13 -5.06; Hf -0.29 -6.69 -4.63; Hf 7.90 1.00 -1.90; O 0.62 1.16 8.13; O -3.70 -3.26 6.63; Hf 1.09 -3.32 7.53; O -2.07 3.62 -7.20; Hf 2.58 0.27 7.96; O 6.28 -0.07 5.60; O 2.32 4.13 7.00; Hf -2.42 3.21 7.53; Hf -2.30 -0.72 -8.21; O 4.54 1.02 7.21; Hf -7.28 0.48 -4.81; Hf -0.54 -3.65 -7.96; Hf 0.82 3.20 8.22; O -0.37 5.90 -6.62; O -0.32 -1.64 -8.73; Hf 2.68 2.87 -7.97; O -8.81 0.62 1.01; O -2.49 -2.76 -8.08; O 0.73 3.77 -8.08; Hf -4.15 0.27 7.96; O -2.64 -1.14 8.52; Hf 7.80 0.83 4.40; O -2.54 1.47 -8.51; O -7.17 -0.07 5.60; O 8.02 -1.35 4.13; O 1.32 -5.51 7.21; O 5.94 0.20 -6.99; Hf -2.41 -3.32 8.22; Hf 4.31 3.21 7.53; Hf 2.94 -4.31 -7.77; Hf -5.54 -0.71 -7.52; Hf 4.44 -0.73 -8.22; Hf -4.04 2.87 -7.96; O -5.30 -2.91 -7.21; O -5.34 1.32 -7.63; O -1.84 -5.20 -7.63; O 7.69 -0.94 -5.36; O 5.83 -2.40 7.00; O -5.45 -1.27 7.59; O 2.80 2.29 8.73; O 2.49 -0.82 -9.10; O 4.09 -1.14 8.52; O 4.24 -2.76 -8.08; O 4.19 1.47 -8.51; Hf -3.79 -4.31 -7.77; O -1.13 3.15 9.11; O -0.42 -4.24 8.73; O -8.58 -1.08 -4.47; O -0.46 -0.87 9.77; O -3.93 2.29 8.73; Hf 4.32 -3.32 8.22; Hf 6.05 -0.38 7.79; O -0.37 1.80 -9.76; O 0.97 -5.06 -8.51; O 2.38 -3.38 9.11; O -4.24 -0.82 -9.09; O 0.58 5.39 8.52; O -6.11 1.16 8.14; O -7.52 0.20 -6.99; O 2.34 -0.04 10.13; O -2.06 -0.50 -10.35; O 2.44 2.59 -10.15; Hf -7.40 -0.38 7.79; O -1.01 5.71 -9.09; O 9.10 0.76 5.96; O -0.78 -3.94 -10.15; Hf 7.93 -0.72 -7.52; O 6.42 -1.64 -8.73; O 1.06 3.42 10.37; O -2.19 1.11 10.69; Hf -2.40 -0.93 10.69; O 7.35 1.16 8.14; O -2.17 -3.11 10.37; O -4.38 -0.04 10.13; Hf -2.29 1.69 -10.67; Hf -0.55 -1.91 -10.92; O 8.01 -1.27 7.59; O 5.60 3.15 9.11; O 1.40 -2.80 -10.74; O 0.74 -0.35 -11.24; O -4.28 2.59 -10.15; O -7.04 -1.64 -8.72; O 4.67 -0.50 -10.35; Hf 2.58 1.98 10.91; Hf 0.83 -0.94 11.34; O -3.59 -4.73 -9.76; Hf -0.91 2.66 11.10; Hf 2.69 -1.27 -11.10; Hf 0.91 1.69 -11.36; O -2.11 3.73 -10.74; Hf 4.32 -0.93 10.69; O 2.76 5.65 9.77; O 6.26 -0.87 9.77; O 4.54 1.11 10.69; Hf 4.44 1.70 -10.67; O 0.62 -2.99 11.29; O 0.61 1.24 11.61; O 4.56 -3.11 10.37; Hf 1.21 -4.83 -10.67; Hf -0.64 -4.55 10.91; Hf -4.15 1.98 10.91; Hf -4.04 -1.27 -11.09; Hf 2.59 -3.87 11.10; O 1.32 -5.42 10.69; Hf 0.82 5.60 10.69; O -2.88 3.53 11.29; O -2.50 -2.65 -11.64; O -7.10 1.80 -9.77; Hf -9.03 -0.72 -8.21; Hf 9.31 0.27 7.95; O 2.91 0.78 -11.89; O 0.72 3.87 -11.64; Hf -0.81 5.26 -11.09; O -5.33 -2.80 -10.74; O 2.80 -1.84 11.91; O -1.13 -0.98 12.29; O -1.03 1.61 -12.27; O 3.85 3.53 11.29; O -3.81 0.78 -11.89; Hf -2.32 -4.84 -11.36; O 4.22 -2.65 -11.65; O -3.93 -1.84 11.91; Hf 6.18 -1.91 -10.92; O -5.99 -0.35 -11.23; Hf 5.82 2.66 11.10; Hf -5.90 -0.94 11.34; O -0.70 4.69 11.91; Hf -5.82 1.69 -11.37; O -0.31 -2.36 -12.92; O -6.12 1.24 11.61; O 2.83 1.29 12.83; O -0.31 -5.75 -11.89; Hf -7.28 -1.91 -10.92; O -3.90 1.29 12.83; O -1.12 2.33 13.23; O 7.47 -0.35 -11.23; O 1.07 -0.74 13.48; O 5.60 -0.98 12.29; O 2.47 -1.55 -13.23; O -8.79 -0.50 -10.35; O 9.07 -0.04 10.13; O 2.09 5.54 12.29; Hf 7.56 -0.94 11.34; O 1.17 1.92 -13.48; O 7.34 1.24 11.61; Hf 0.79 1.44 13.77; O -4.26 -4.92 -12.27; O -2.05 -0.40 -13.83; O -4.26 -1.55 -13.23; O 2.39 -4.19 13.23; O -3.81 4.16 -12.92; O -1.03 4.98 -13.23; Hf -2.27 -2.44 -13.82; Hf 2.75 0.47 -13.94; O 1.00 3.51 13.85; O -2.22 -3.02 13.85; Hf -0.79 -1.57 14.26; Hf -0.77 1.16 -14.33; O -2.06 -4.60 -13.48; Hf 2.52 -2.15 14.05; Hf 0.95 4.08 -13.82; Hf -3.97 0.47 -13.94; O 5.61 2.33 13.23; O 4.68 -0.40 -13.83; O -7.76 1.61 -12.27; O -5.66 -0.74 13.48; O -5.56 1.92 -13.49; Hf 4.46 -2.44 -13.82; Hf -2.67 1.40 14.43; Hf -0.99 4.37 14.05; Hf 0.91 -2.40 -14.54; O 0.97 -0.19 -14.79; Hf -4.21 -2.15 14.05; O 4.51 -3.02 13.85; O -7.04 -2.36 -12.91; O 0.69 -3.06 14.58; O -2.77 1.97 -14.59; O -2.73 -0.76 14.72; Hf 4.06 1.40 14.43; Hf -5.93 1.44 13.77; O -0.64 0.61 15.05; Hf -0.47 -6.06 -13.94; O 3.96 1.97 -14.59; O -2.82 3.47 14.58; O 4.00 -0.76 14.72; Hf 2.44 4.96 14.26; O 0.73 -4.56 -14.59; Hf -2.60 4.13 -14.54; Hf 0.84 -5.13 14.43; O -0.66 3.25 -15.02; O 2.12 1.60 15.25; O 3.91 3.47 14.58; Hf 5.94 -1.57 14.26; Hf 5.96 1.16 -14.33; O 7.80 -0.74 13.48; O 2.84 -3.27 -15.02; O -1.00 -2.65 -15.38; Hf 7.52 1.44 13.77; O 0.49 5.77 14.71; Hf -5.82 -2.40 -14.54; O -3.89 -3.27 -15.02; O -5.76 -0.19 -14.79; O -4.61 1.60 15.25; O 9.56 1.29 12.83; Hf -7.49 1.16 -14.33; O 6.09 0.61 15.05; O -8.78 -0.40 -13.83; O -4.51 3.88 -15.38; O 7.69 -0.19 -14.79; O -7.37 0.61 15.05; O -7.73 -2.65 -15.38; O 8.85 1.60 15.25"}, "notes_on_the_results": {"doubts": ["The cell's two grains differ in potential. The zero is in the one at smaller z, and against the other every segregation energy would change by about +0.1 eV."]}, "run_times": ["relaxations with the learned potential PET-MAD, which propose the guest's sites, 2 runs (240 to 360 atoms): 890 to 2,920 s each on 16 vCPUs (AMD EPYC).", "r²SCAN relaxation, 21 runs (240 to 241 atoms): 168 to 550 s each on 16 vCPUs (AMD EPYC).", "drawing starts for a learned potential, 2 runs (240 to 360 atoms): 8 to 44 s each on 4 vCPUs (AMD EPYC).", "relaxations with a learned potential, and not DFT, 2 runs (241 to 361 atoms): 15 to 50 s each on one shared H100.", "r²SCAN relaxation, 2 runs (241 atoms): 18 to 20 s each on one H200.", "r²SCAN single point, with a search for lower electronic states, in the DFT code, 2 runs (240 to 360 atoms): 31 to 58 s each on one H200.", "r²SCAN single point, with a search for lower electronic states, in the DFT code, 2 runs (241 atoms): 575 to 579 s each on 16 vCPUs (AMD EPYC).", "r²SCAN relaxation, 22 runs (360 to 361 atoms): 314 to 2,541 s each on 32 vCPUs (AMD EPYC, Intel Xeon, Intel Xeon 6975P-C).", "r²SCAN single point, with a search for lower electronic states, in the DFT code, 10 runs (361 atoms): 55 to 66 s each on one H100.", "r²SCAN band edges of the perfect crystal (12 atoms): 5 s on 16 vCPUs (AMD EPYC).", "HSE06 stresses of the perfect crystal, for its lattice, in the DFT code (12 atoms): 42 s on 16 vCPUs (AMD EPYC).", "HSE06 single point, with a search for lower electronic states, in the DFT code, 3 runs (360 to 361 atoms): 193 to 204 s each on one H100.", "HSE06 band edges of the perfect crystal (12 atoms): 14 s on 16 vCPUs (AMD EPYC).", "r²SCAN electronic permittivity of the perfect crystal (12 atoms): 29 s on 16 vCPUs (AMD EPYC).", "DD-PBE0 stresses of the perfect crystal, for its lattice, in the DFT code (12 atoms): 34 s on 16 vCPUs (AMD EPYC).", "DD-PBE0 single point, with a search for lower electronic states, in the DFT code, 2 runs (361 atoms): 233 to 241 s each on one H100.", "DD-PBE0 single point, with a search for lower electronic states, in the DFT code (360 atoms): 213 s on one H200.", "DD-PBE0 band edges of the perfect crystal (12 atoms): 16 s on 16 vCPUs (AMD EPYC).", "PBEsol stresses of the perfect crystal, for its lattice, in the DFT code (12 atoms): 10 s on 16 vCPUs (AMD EPYC).", "PBEsol single point, with a search for lower electronic states, in the DFT code, 2 runs (361 atoms): 29 to 35 s each on one H100.", "PBEsol single point, with a search for lower electronic states, in the DFT code (360 atoms): 30 s on one H200.", "PBEsol band edges of the perfect crystal (12 atoms): 4 s on 16 vCPUs (AMD EPYC).", "r²SCAN relaxation, 28 runs (360 to 361 atoms): 22 to 74 s each on one H100."]}